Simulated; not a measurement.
{"formula": "NbP2Se8", "space_group": "P-4n2", "property": "effective masses", "method": {"name": "r²SCAN+rVV10 without spin–orbit coupling or phonons, as the bare bands' conductivity masses, averaged over each edge's carriers at 300 K", "program": "The DFT code and BoltzTraP2 26.3.1", "known_error": "We have no test on bands as narrow as its holes', whose masses depend strongly on the functional, and whose real carriers often hop as small polarons, while in our tests the electrons' masses of 12 semiconductors were 8% off HSE06's."}, "notes": ["A carrier's mass is the harmonic mean over directions.", "The distance to the next band is the least at one k-point, among the states within 0.1 eV of the edge.", "Spin–orbit coupling splits a degenerate valence top, and can make the holes' density-of-states mass lighter.", "Coordinates of k are in the reciprocal axes of the conventional cell.", "The remaining notes are on the crystal's structure and ground state.", "The gap in r²SCAN+rVV10 is typically 20 to 30% too narrow, by our tests."], "values": {"electron_mass_mₑ": 2.2, "electron_masses_by_direction_mₑ": {"in the ab plane": 1.9, "along c": 3.3}, "electron_density_of_states_mass_mₑ": 3.6, "effective_density_of_conduction_states_at_300_K_per_cm3": 1.7e+20, "conduction_bottom_at": "near k = (0.5, 0.5, 0.26)", "distance_to_the_next_conduction_band_eV": 0.02, "hole_mass_mₑ": 3.3, "hole_masses_by_direction_mₑ": {"in the ab plane": 22, "along c": 1.2}, "hole_density_of_states_mass_mₑ": 5.3, "effective_density_of_valence_states_at_300_K_per_cm3": 3.1e+20, "valence_top_at": "Z", "distance_to_the_next_valence_band_eV": 0.0}, "structure": {"cell": {"a": 12.739, "c": 7.61}, "sites": [["Nb", "4f", 0.0809, 0.4191, 0.25], ["P", "8i", 0.078, 0.1727, 0.0745], ["Se", "8i", 0.0128, 0.772, 0.2977], ["Se", "8i", 0.0177, 0.8533, 0.8273], ["Se", "8i", 0.0619, 0.5653, 0.0009], ["Se", "8i", 0.1905, 0.2916, 0.0085]], "relaxed_in": "r²SCAN+rVV10", "starting_structure": "a guess, made by putting other elements into another crystal's structure, and relaxing or resizing it with learned potentials"}, "ground_state": {"method": "r²SCAN+rVV10", "program": "dft", "energy_above_hull_meV_per_atom": 0, "magnetic_order": "none"}, "notes_on_the_results": {"notes": ["Two bands meet at the valence top, to within 5 meV."]}, "run_times": {"this_property": ["r²SCAN+rVV10 single point with band energies, 7 runs (44 atoms, 8 k-points): from 16 s (bands at 12 k-points) to 18 min (bands at 320 k-points) on 16 vCPUs, summing to 46 min.", "BoltzTraP2, band interpolation and Boltzmann transport (44 atoms, 13 bands, 325 irreducible k-points): 4 s on 4 vCPUs (Intel Xeon).", "Together these used 12 vCPU-hours."]}}